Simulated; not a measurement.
{"series": "Adsorption of the methylaluminium chlorides on Si₀.₅Ge₀.₅(100)-(2×1), with one Cl on each dimer atom, beyond DFT", "what_changes": "the number of Cl", "about": "These values are gathered from the members' own records, and the series may have further members that aren't given here. A pair of members is compared in the methods that have both. The methods disagree on it if two put it in opposite orders, each by more than any stated margin, and it's otherwise too close to tell if one is within that margin. Signs are counted likewise. A percentage is null where the mean size is within the margin. Agreement between methods doesn't show that they're right.", "quantities": [{"quantity": "adsorption energy, in eV", "methods_and_checks": ["Plane-wave PAW DFT, with one adsorbate in a periodic slab's cell. A learned potential proposed the poses, r²SCAN+rVV10 relaxed the best, and the other functionals took its lowest structure, which they relaxed again on metals and left as it was elsewhere, so another form may be lower in them. Each value is for the lowest structure found in which the adsorbate stays whole, counted from the clean slab and the free adsorbate, and is negative for binding. A member that reacted in every start, or in effect in its lowest structure, is missing. Reactions weren't searched for and no barrier was calculated, so a member with no remark on a lower product may be only metastable too. Members can also differ in their cell, as each one's coverage shows, and unlike surfaces in their slab's thickness and in how fully they're ended. The methods beyond DFT are single points on r²SCAN+rVV10's structures. The RPA takes the whole slab and PBEsol's orbitals, and rSE adds renormalised single excitations. A CCSD(T)-corrected value is RPA+rSE's on the slab, or failing that r²SCAN+rVV10's, plus CCSD(T)'s difference from it on a capped cluster."], "members": [{"member": "AlMe3", "note": "0.8 per nm²; Al partly bonded to the surface's Cl at 2.77 Å; counted from the monomer, though its vapour can be largely dimers; the search also met a lower product of a reaction, at -1.64 eV in r²SCAN+rVV10; in r²SCAN+rVV10 its class is unchecked against measurements; in RPA+rSE its class is unchecked against measurements", "RPA+rSE": -0.44, "RPA": -0.31, "r²SCAN+rVV10": -0.43, "rev-vdW-DF2": -0.37, "RPBE-D3": -0.32, "HSE06-D3": -0.47, "ωB97M-V": -0.45}, {"member": "AlMe2Cl", "note": "0.8 per nm²; Al bonded to the surface's Cl at 2.44 Å; counted from the monomer, though its vapour can be largely dimers; the search also met a lower product of a reaction, at -1.50 eV in r²SCAN+rVV10; in r²SCAN+rVV10 its class is unchecked against measurements; in RPA+rSE its class is unchecked against measurements", "RPA+rSE": -0.6, "RPA": -0.38, "r²SCAN+rVV10": -0.52, "rev-vdW-DF2": -0.47, "RPBE-D3": -0.3, "HSE06-D3": -0.58, "ωB97M-V": -0.6}, {"member": "AlCl3", "note": "0.8 per nm²; Al bonded to the surface's Cl at 2.36 Å; counted from the monomer, though its vapour can be largely dimers; in r²SCAN+rVV10 its class is unchecked against measurements; in RPA+rSE its class is unchecked against measurements", "RPA+rSE": -0.67, "RPA": -0.48, "r²SCAN+rVV10": -0.62, "rev-vdW-DF2": -0.55, "RPBE-D3": -0.41, "HSE06-D3": -0.7, "ωB97M-V": -0.66}], "agreement": {"margin": 0.05, "all methods": {"on_each_member's_sign": {"agree": 3, "disagree": 0}, "on_each_pair's_order": {"agree": 2, "disagree": 0, "too_close_to_tell": 1}}, "RPA against RPA+rSE": {"on_each_member's_sign": {"agree": 3, "disagree": 0}, "on_each_pair's_order": {"agree": 3, "disagree": 0}, "mean_difference": 0.18, "mean_absolute_difference_as_percent_of_the_mean_size": 31.6, "mean_absolute_difference_in_changes_between_members_as_percent_of_their_mean_size": 39.1}, "r²SCAN+rVV10 against RPA+rSE": {"on_each_member's_sign": {"agree": 3, "disagree": 0}, "on_each_pair's_order": {"agree": 3, "disagree": 0}, "mean_difference": 0.0467, "mean_absolute_difference_as_percent_of_the_mean_size": 8.2, "mean_absolute_difference_in_changes_between_members_as_percent_of_their_mean_size": 30.4}, "rev-vdW-DF2 against RPA+rSE": {"on_each_member's_sign": {"agree": 3, "disagree": 0}, "on_each_pair's_order": {"agree": 3, "disagree": 0}, "mean_difference": 0.107, "mean_absolute_difference_as_percent_of_the_mean_size": 18.7, "mean_absolute_difference_in_changes_between_members_as_percent_of_their_mean_size": 26.1}, "RPBE-D3 against RPA+rSE": {"on_each_member's_sign": {"agree": 3, "disagree": 0}, "on_each_pair's_order": {"agree": 2, "disagree": 0, "too_close_to_tell": 1}, "mean_difference": 0.227, "mean_absolute_difference_as_percent_of_the_mean_size": 39.8, "mean_absolute_difference_in_changes_between_members_as_percent_of_their_mean_size": 78.3}, "HSE06-D3 against RPA+rSE": {"on_each_member's_sign": {"agree": 3, "disagree": 0}, "on_each_pair's_order": {"agree": 3, "disagree": 0}, "mean_difference": -0.0133, "mean_absolute_difference_as_percent_of_the_mean_size": 4.7, "mean_absolute_difference_in_changes_between_members_as_percent_of_their_mean_size": 21.7}, "ωB97M-V against RPA+rSE": {"on_each_member's_sign": {"agree": 3, "disagree": 0}, "on_each_pair's_order": {"agree": 3, "disagree": 0}, "mean_difference": 0.0, "mean_absolute_difference_as_percent_of_the_mean_size": 1.2, "mean_absolute_difference_in_changes_between_members_as_percent_of_their_mean_size": 8.7}}}]}